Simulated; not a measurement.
{"film": "amorphous In–Ga oxide (In:Ga = 1:5)", "defect": "one H in an oxygen vacancy", "series": "Single H atoms in oxygen vacancies in amorphous In–Ga oxide (In:Ga = 1:5), from site to site", "method": "Plane-wave PAW DFT in our DFT code, at the one k-point (¼, ¼, ¼) and at the film's own fixed lattice. r²SCAN found the structures, with the middle of a smooth cutoff at 330 eV in the searches and then at 540 eV. HSE06, DD-PBE0 and HISS are single points at those structures, at 510 eV. DD-PBE0 has 1/ε∞ = 0.298 of exact exchange, by the film's calculated ε∞, and HISS is a double range-separated hybrid. An even number of electrons was relaxed without spin, and then tested for a lower magnetic state in r²SCAN, but in the hybrids only at saddles with a narrow gap. \"HSE06, relaxed\" is no single point, but has each structure converged again in HSE06. At each charge DFT relaxed starting structures about the site, and for a full shell that stayed there a learned potential proposed more. The lowest form at the site was taken, which needn't be the lowest in the cell. Where hops were searched, it then settled, step by step, into any lower minimum that it reaches with its electrons kept, either over less than 0.2 eV or, if that minimum is no hop away, by a way no higher than its lowest hop. Values are for the settled form unless they say otherwise. Only forms with the H on metal were searched, and a hydroxyl beside trapped electrons may lie lower. Further electrons count as the defect's if a metal within 4.2 Å of the H has a good share of them, so their trap may be a new bond beside it. Some starts at −1 moved metals or an O by 1 to 3 Å to make room for one, and how fast such a form arises is unknown. The learned potential followed up only the first round of those starts, and only where that gave a new or lower form. A hop moves an O or H by over 1.5 Å to another site, or changes what an H is bonded to. It keeps any trapped electrons at every minimum and saddle on its way, and in r²SCAN has a barrier back of at least 0.15 eV. Its barrier is r²SCAN's highest saddle over the start, with no zero-point energy or correction for images. Where it has several, those within 0.1 eV of that one were tested too, and some lower ones, as where its prefactor is large. Its rate adds the waiting time over any of them that lengthens the wait by a quarter or more in some method. An untested one may still be the slowest. A rate is along that one way, and counts no time in any minimum but the start. A hop's end may fall further. A single hop may be undone, so these aren't the activation energies of diffusion. Climbing-image nudged elastic bands (NEBs) ran towards the likeliest neighbouring minima. A saddle was sought at each hump, and any that converged was relaxed down both sides, until saddles, or NEBs with no hump, joined the two ends, or a few rounds had run. The lowest hops found are given, with each sort of end in turn. Rates are from harmonic transition-state theory with quantum modes and no thermal expansion, times Skodje and Truhlar's tunnelling factor for a parabolic barrier. A prefactor is one saddle's rate divided by exp(−barrier/kT), so it includes the zero-point energy, which the barrier leaves out. Every method's rate has r²SCAN's prefactor, in which any other mode within 15 cm⁻¹ of zero counts as 15. The modes are the whole cell's, at the lower cutoff. Structures and charges are r²SCAN's. In, Ga and Zn count as bonded to O within 2.65, 2.35 and 2.5 Å, and to H within 2.45, 2.2 and 2.25. A bond to O is broken or made if it passes that by 0.15 Å on both sides. Coordinates are in Å from the O, the vacant site, the H or the middle of two H.", "film's_making": "The film is modelled by 8 cubic, periodic and stoichiometric cells of 180 atoms, with no surface and no hydrogen of their own. A learned potential cooled each from a melt, at 10 K/ps from 1,900 to 700 K, at no pressure. r²SCAN relaxed the cells to zero pressure, though a cube keeps a shear stress of about 1 GPa, and aged them: it put a vacancy (neutral, and +2) or a proton at each O, or a hydride beside each metal atom, relaxed, undid that and relaxed again, and kept any form that was over 0.04 eV lower with no O–O or metal–metal bond. A wider search can still find lower ones. A sputtered or ALD film isn't made so, and its structure may differ.", "known_errors": "At 34 sites r²SCAN's search was repeated with twice the effort and another seed. Of their 50 lowest barriers, 37 stayed within 0.05 eV. The rest moved by a median of 24%, and three several-fold, mostly as the defect began in another form. At the full cutoff and with opposite finite differences, 12 hops' r²SCAN prefactors moved by 0.08 of a decade (root mean square; 20%), but the harmonic approximation itself wasn't tested. Converged again in cells eight times as large, in r²SCAN at the lower cutoff, 61 barriers moved by 0.10 eV (root mean square; 12% of their mean), and most where the defect rearranges the film widely. Nine more had saddles whose filled level lay over r²SCAN's conduction edge or within 0.3 eV of it, and at least four of those ionised. Even with their electrons kept at the defect, the nine fell by 25% on average (17% in HSE06 at those structures), and two by over 75%. At the same structures, 31 r²SCAN barriers differed in VASP by 0.05 eV (root mean square; 6%). Against the RPA at the same structures, 36 barriers of defects with H were on average 12% lower in r²SCAN, and 7 to 8% in HSE06 and DD-PBE0, while HISS's scattered by 12%. For 24 of bare vacancies, the root mean square difference was 5% in HSE06 and DD-PBE0, 10% in r²SCAN and 14% in HISS.", "lab_check": "We found no measured barrier or rate that is known to be this defect's, so these values are unchecked. Models of films' anneals and transistors' drift that were built on like calculations have missed their tests against measurements.", "cell": {"atoms": "In12 Ga60 O108", "side_Å": 13.06, "film's_density_g/cm³": 5.5}, "site": "cell 3, site 95 (Ga3), an O that was chosen at random, apart from its cell's others", "charges": [{"charge": "+1", "start": {"vacant_O_site_in_the_perfect_film,_which_isn't_the_chosen_one": {"its_metals_(and_how_many_O_each_has)": "Ga at 1.85 Å (4 O), Ga at 2.02 Å (5 O), Ga at 2.03 Å (5 O)", "Bader_charge_e": -1.33, "electron's_potential_energy_over_the_mean_at_O_eV": 0.23}, "hydrogen_is": "H on metal", "hydrogen": [{"nearest_O_Å": 2.303, "its_metals": "Ga at 1.60 Å (4 O), Ga at 1.94 Å (4 O)", "Bader_charge_e": -0.48}]}, "search": "72 relaxations at neighbouring places, 40 NEBs and 49 saddles", "ionising": "It can give electrons to the conduction band, as it becomes a hydroxyl. In r²SCAN the lowest such way found has its top 1.66 eV over the start. That is only an upper bound, and has no rate, since the band lies well over its true edge at this k-point.", "hops": [{"hop": "H moves among the metals", "saddles_on_the_way": 3, "H_moves_Å": [4.01], "film's_change": {"furthest_move": "O by 0.94 Å", "move_over_0.5_Å": "1 O and 1 Ga", "bonds_made": "1 Ga–O"}, "saddle": {"its_unstable_mode_moves_most": "H", "hydrogen": [{"nearest_O_Å": 2.326, "its_metals": "Ga at 1.62 Å (4 O)", "Bader_charge_e": -0.43}], "atoms_within_3.5_Å_of_the_moving_H_xyz": "H 0.00 0.00 0.00; Ga -1.19 -0.20 -1.08; O -0.21 0.07 2.32; O -0.35 1.42 -1.87; O -2.18 -0.97 0.33; O 2.05 -0.93 -0.94; Ga 1.30 0.41 -2.07; O -0.04 -1.11 -2.38; Ga -1.07 -1.72 1.77; Ga -0.49 2.83 -0.73; O 0.67 -2.27 1.98; Ga 3.20 -0.55 0.36; Ga 1.43 -0.44 2.95", "imaginary_wavenumber_cm⁻¹": 91}, "end": {"hydrogen_is": "H on metal", "hydrogen": [{"nearest_O_Å": 2.377, "its_metals": "Ga at 1.73 Å (4 O), In at 2.10 Å (6 O)", "Bader_charge_e": -0.48}]}, "end_over_the_start_eV": {"r²SCAN": 0.49, "HSE06": 0.52, "DD-PBE0": 0.55, "HISS": 0.61, "HSE06, relaxed": 0.51}, "barrier_eV": {"r²SCAN": 1.2, "HSE06": 1.29, "DD-PBE0": 1.35, "HISS": 1.49, "HSE06, relaxed": 1.28}, "barrier's_range_across_methods": {"eV": 0.29, "percent_of_their_mean": 22}, "zero-point_change_eV": -0.07, "rates": {"100 °C": {"prefactor_THz": 53.0, "log10_of_the_rate_per_second": {"r²SCAN": -2.5, "HSE06": -3.7, "DD-PBE0": -4.5, "HISS": -6.3, "HSE06, relaxed": -3.6}, "range_in_decades": 3.9, "H's_rate_over_D's": 1.2}, "250 °C": {"prefactor_THz": 35.0, "log10_of_the_rate_per_second": {"r²SCAN": 2.0, "HSE06": 1.1, "DD-PBE0": 0.6, "HISS": -0.8, "HSE06, relaxed": 1.2}, "range_in_decades": 2.8, "H's_rate_over_D's": 1.2}, "400 °C": {"prefactor_THz": 29.0, "log10_of_the_rate_per_second": {"r²SCAN": 4.5, "HSE06": 3.8, "DD-PBE0": 3.4, "HISS": 2.3, "HSE06, relaxed": 3.9}, "range_in_decades": 2.1, "H's_rate_over_D's": 1.1}}}, {"hop": "H moves among the metals", "saddles_on_the_way": 1, "H_moves_Å": [3.51], "film's_change": {"furthest_move": "O by 0.88 Å", "move_over_0.5_Å": "2 O"}, "saddle": {"its_unstable_mode_moves_most": "H", "hydrogen": [{"nearest_O_Å": 2.011, "its_metals": "Ga at 1.55 Å (4 O)", "Bader_charge_e": -0.36}], "atoms_within_3.5_Å_of_the_moving_H_xyz": "H 0.00 0.00 0.00; Ga -1.14 0.79 0.68; O 1.49 -0.16 -1.34; O -0.86 -0.89 1.93; O -0.57 2.26 -0.44; Ga 0.90 -0.69 2.52; Ga 0.42 0.69 -2.64; Ga -0.96 -2.45 0.93; O 0.35 -2.77 -0.40; O -2.78 0.52 -0.35; Ga 2.03 -2.03 -0.38; O 2.19 -1.39 1.35; Ga 1.02 3.14 -0.07; O -1.63 1.94 2.16; Ga 3.00 0.90 -1.18; O -2.09 -2.58 -0.51; O -1.42 0.65 -3.09", "imaginary_wavenumber_cm⁻¹": 333}, "end": {"hydrogen_is": "H on metal", "hydrogen": [{"nearest_O_Å": 2.303, "its_metals": "Ga at 1.68 Å (4 O), Ga at 1.91 Å (4 O)", "Bader_charge_e": -0.46}]}, "end_over_the_start_eV": {"r²SCAN": 0.34, "HSE06": 0.36, "DD-PBE0": 0.36, "HISS": 0.38}, "barrier_eV": {"r²SCAN": 1.24, "HSE06": 1.25, "DD-PBE0": 1.25, "HISS": 1.29, "HSE06, relaxed": 1.25}, "barrier's_range_across_methods": {"eV": 0.06, "percent_of_their_mean": 4}, "zero-point_change_eV": -0.03, "rates": {"100 °C": {"prefactor_THz": 21.0, "log10_of_the_rate_per_second": {"r²SCAN": -3.4, "HSE06": -3.5, "DD-PBE0": -3.6, "HISS": -4.2, "HSE06, relaxed": -3.5}, "range_in_decades": 0.8, "H's_rate_over_D's": 1.4}, "250 °C": {"prefactor_THz": 20.0, "log10_of_the_rate_per_second": {"r²SCAN": 1.4, "HSE06": 1.3, "DD-PBE0": 1.2, "HISS": 0.8, "HSE06, relaxed": 1.3}, "range_in_decades": 0.5, "H's_rate_over_D's": 1.3}, "400 °C": {"prefactor_THz": 20.0, "log10_of_the_rate_per_second": {"r²SCAN": 4.0, "HSE06": 4.0, "DD-PBE0": 3.9, "HISS": 3.6, "HSE06, relaxed": 3.9}, "range_in_decades": 0.4, "H's_rate_over_D's": 1.3}}, "notes": ["At the end, relaxing in HSE06 led to another structure, with a move of 1.2 Å, so that has no value."]}, {"hop": "from H on metal to a hydroxyl", "saddles_on_the_way": 4, "H_moves_Å": [1.6], "film's_change": {"furthest_move": "Ga by 1.42 Å", "move_over_0.5_Å": "8 Ga, 11 O and 1 In", "bonds_broken": "2 In–O and 7 Ga–O", "bonds_made": "9 Ga–O"}, "saddle": {"its_unstable_mode_moves_most": "H", "hydrogen": [{"nearest_O_Å": 1.314, "next_O_Å": 2.26, "between_those_O_Å": 2.64, "nearest_O's_metals": "Ga at 1.89 Å (4 O), Ga at 1.97 Å (5 O), Ga at 2.09 Å (5 O)", "its_metals": "Ga at 1.82 Å (3 O), Ga at 2.07 Å (4 O)", "Bader_charge_e": 0.08}], "atoms_within_3.5_Å_of_the_moving_H_xyz": "H 0.00 0.00 0.00; O 0.37 1.26 0.04; Ga 0.38 -1.69 0.57; Ga -1.74 -0.78 -0.81; O 1.91 -0.65 1.02; Ga 0.46 1.41 -1.85; O -1.12 0.42 -2.15; O -2.37 0.41 0.55; Ga 1.51 1.15 1.64; Ga -1.33 1.92 1.06; O -0.16 1.36 2.50; O -1.91 -2.55 -0.13; O 2.19 0.95 -2.18; O 0.74 -1.67 -2.78; O -0.25 -2.61 2.07; O 1.61 -2.93 -0.32; O -1.51 3.07 -0.41", "imaginary_wavenumber_cm⁻¹": 1220}, "end": {"hydrogen_is": "a hydroxyl", "hydrogen": [{"nearest_O_Å": 0.966, "next_O_Å": 2.23, "between_those_O_Å": 2.67, "nearest_O's_metals": "Ga at 1.92 Å (5 O), Ga at 2.03 Å (5 O)", "Bader_charge_e": 0.56}], "trapped_electrons": {"of_the_highest_filled_level": "Ga with 3 O has 22% (and gains 0.71 e), Ga with 4 O has 16% (and gains 0.46 e)", "closest_of_those_metals": "Ga–Ga at 2.46 Å, against 3.38 in the perfect film"}}, "end_over_the_start_eV": {"r²SCAN": 0.46, "HSE06": 0.55, "DD-PBE0": 0.68, "HISS": 0.99, "HSE06, relaxed": 0.54}, "barrier_eV": {"r²SCAN": 1.25, "HSE06": 1.41, "DD-PBE0": 1.56, "HISS": 1.92, "HSE06, relaxed": 1.4}, "barrier's_range_across_methods": {"eV": 0.67, "percent_of_their_mean": 44}, "zero-point_change_eV": -0.16, "rates": {"100 °C": {"prefactor_THz": 2300.0, "log10_of_the_rate_per_second": {"r²SCAN": -1.6, "HSE06": -3.7, "DD-PBE0": -5.8, "HISS": -10.6, "HSE06, relaxed": -3.6}, "range_in_decades": 9.0, "H's_rate_over_D's": 3.8}, "250 °C": {"prefactor_THz": 490.0, "log10_of_the_rate_per_second": {"r²SCAN": 2.6, "HSE06": 1.1, "DD-PBE0": -0.4, "HISS": -3.8, "HSE06, relaxed": 1.2}, "range_in_decades": 6.4, "H's_rate_over_D's": 2.2}, "400 °C": {"prefactor_THz": 260.0, "log10_of_the_rate_per_second": {"r²SCAN": 5.0, "HSE06": 3.8, "DD-PBE0": 2.7, "HISS": 0.0, "HSE06, relaxed": 3.9}, "range_in_decades": 5.0, "H's_rate_over_D's": 1.8}}}]}], "note_on_the_runs": "A run of rough relaxations has up to four, with the time of all and the steps of the longest.", "run_times": ["rough r²SCAN relaxations of a search, in our DFT code, 18 runs (180 atoms): 510 to 3,522 s each on 4 vCPUs (AMD EPYC, Intel Xeon).", "rough r²SCAN bands, with their saddles and descents, in our DFT code, 40 runs (180 atoms): 496 to 6,352 s each on 4 vCPUs (AMD EPYC, Intel Xeon).", "r²SCAN saddle search and single point, in our DFT code, 4 runs (180 atoms): 362 to 546 s each on 8 vCPUs (Intel Xeon).", "single points in HSE06, DD-PBE0, HISS, with the search for lower states, in our DFT code, 6 runs (180 atoms): 39 to 60 s each on one H100.", "HSE06 saddle search and single point, in our DFT code, 3 runs (180 atoms): 35 to 49 s each on one H100.", "r²SCAN relaxation and single point, in our DFT code, 3 runs (180 atoms): 412 to 437 s each on 8 vCPUs (Intel Xeon).", "HSE06 relaxation and single point, in our DFT code, 3 runs (180 atoms): 24 to 36 s each on one H100.", "the whole cell's rough r²SCAN force constants, by finite differences, in our DFT code, 4 runs (180 atoms): 188 to 258 s each on one H100."]}